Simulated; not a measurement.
{"property": "segregation of a dopant, solute or vacancy to a planar fault", "host": "Ti", "host_structure": "hcp", "fault": "top of the slip by 1/3[-1 2 -1 0] on (1 0 -1 0)", "guest": "Pt on a site of Ti", "series": ["Guests on sites of Ti at the top of the slip by 1/3[-1 2 -1 0] on (1 0 -1 0) in hcp Ti"], "definition": "A segregation energy is that of the cell with the guest at a site, less that with it at the reference, 11.1 Å from the fault's middle. A negative one means that the fault binds the guest. The crystal has slipped by 0.35 of the vector, where its energy is highest, so a negative one lowers the barrier to slip.", "method": "r²SCAN, with plane waves and PAW, in a fixed periodic cell of 144 sites, in which the faults lie 23 Å apart and the guest 11.0 Å from its images. The learned potential PET-MAD, which knows no charge, relaxed 15 starts, with the guest or its neighbours pushed off each site. r²SCAN relaxed every atom, from each ideal site, keeping each start's symmetry, with each atomic plane's centre held sideways. The plane waves faded out smoothly about a cutoff of 570 eV, with Gaussian smearing of 0.2 eV, and energies are taken to zero width. It was relaxed on 3×3×1 k-points, and its energy is on 6×6×2. The DFT code's search for lower electronic states ran on each final structure, on the coarser mesh, and included magnetic ones. PBEsol and RPBE repeated the main sites as single points on r²SCAN's structures, at 330 and 330 eV. The structures were scaled by 0.989 for PBEsol and 1.011 for RPBE, which brings the pure host to that functional's own volume. There is no spin–orbit coupling, and no vibration or temperature. Neighbours are listed out to 3.51 Å, or to 1.22 times the nearest one's distance if that is more.", "known_errors": "These segregation energies haven't been checked against measurements. Wider or longer cells, or denser k-meshes, moved the energies of ten substitutional solutes in nonmagnetic elemental metals by 0.005 eV (5%) on average, and at most by 0.02. Larger cells weren't tried in compounds. A search with three times the starts and no symmetry changed one of 13 cases drawn at random, none of them an interstitial, by over 0.01 eV. That was Ni in TiN, by 0.06, which can leave its site in several directions. A metal's expansion is an estimate, corrected by the finer mesh's stress and a guessed stiffness, and can differ by 0.05 Å from its relaxed structure's.", "doubts": ["Some of these results are doubtful; see the notes after them."], "segregation_energy_on_the_site_nearest_the_fault's_middle_eV": {"PBEsol": -0.072, "RPBE": -0.088}, "lowest_site_near_the_fault": {"height_ang": -1.85, "segregation_energy_eV": {"PBEsol": -0.297, "RPBE": -0.346}}, "sites": [{"height_ang": -0.81, "segregation_energy_eV": {"PBEsol": -0.072, "RPBE": -0.088}, "r2SCAN": {"without_the_guest": {"neighbours_ang": "1 Ti at 2.703, 6 Ti at 2.935, 2 Ti at 2.994, 2 Ti at 3.014, 2 Ti at 3.416", "moment_muB": -0.44}, "neighbours_ang": "1 Ti at 2.517, 2 Ti at 2.834, 1 Ti at 2.880, 2 Ti at 2.935, 2 Ti at 2.981, 2 Ti at 3.039, 1 Ti at 3.067", "move_off_the_site_ang": 0.12, "moment_muB": 0.04}}, {"height_ang": -1.85, "segregation_energy_eV": {"PBEsol": -0.297, "RPBE": -0.346}, "r2SCAN": {"without_the_guest": {"neighbours_ang": "1 Ti at 2.703, 2 Ti at 2.801, 2 Ti at 2.898, 6 Ti at 2.935", "moment_muB": 0.41}, "neighbours_ang": "1 Ti at 2.555, 1 Ti at 2.679, 2 Ti at 2.726, 2 Ti at 2.859, 2 Ti at 2.970, 1 Ti at 3.014, 1 Ti at 3.027, 1 Ti at 3.042, 1 Ti at 3.414", "move_off_the_site_ang": 0.21, "moment_muB": 0.03}}, {"height_ang": -3.42, "r2SCAN": {"without_the_guest": {"neighbours_ang": "2 Ti at 2.801, 4 Ti at 2.898, 2 Ti at 2.936, 2 Ti at 2.957, 2 Ti at 2.994", "moment_muB": 0.0}, "neighbours_ang": "2 Ti at 2.809, 2 Ti at 2.828, 2 Ti at 2.834, 1 Ti at 2.865, 1 Ti at 2.878, 1 Ti at 2.901, 1 Ti at 2.910, 1 Ti at 2.991, 1 Ti at 3.062", "move_off_the_site_ang": 0.1, "moment_muB": 0.01}}, {"height_ang": -9.42, "r2SCAN": {"without_the_guest": {"neighbours_ang": "2 Ti at 2.866, 4 Ti at 2.879, 6 Ti at 2.936", "moment_muB": -0.01}, "neighbours_ang": "2 Ti at 2.824, 4 Ti at 2.843, 2 Ti at 2.891, 2 Ti at 2.925, 2 Ti at 2.942", "move_off_the_site_ang": 0.03, "moment_muB": -0.0}}, {"height_ang": 11.1, "role": "the reference", "stands_at_eV": 0.0, "r2SCAN": {"without_the_guest": {"neighbours_ang": "2 Ti at 2.866, 4 Ti at 2.876, 4 Ti at 2.936, 2 Ti at 2.943", "moment_muB": -0.0}, "neighbours_ang": "2 Ti at 2.817, 4 Ti at 2.841, 2 Ti at 2.901, 2 Ti at 2.925, 2 Ti at 2.944", "move_off_the_site_ang": 0.02, "moment_muB": 0.0}}], "clean_fault_r2SCAN": {"energy_mJ_per_m2": 294, "expansion_along_the_normal_ang": 0.18, "volume_for_each_site_ang3": 17.45}, "perfect_crystal_r2SCAN": {"space_group": "P6_3/mmc (194)", "unstrained_cell_to_which_the_indices_refer": {"a_ang": 2.936, "b_ang": 2.936, "c_ang": 4.639, "alpha": 90.0, "beta": 90.0, "gamma": 120.0}, "bulk_modulus_at_fixed_shape_and_sites_GPa": 117}, "structures_r2SCAN": {"about": "The atoms are those nearest the guest, in Å from it, with z along the fault's normal.", "cell_ang": [[5.872, -9.278, 0.0], [5.872, 9.278, 0.0], [0.44, 0.0, 23.067]], "at_a_height_of_-0.81_ang": ["Pt 0.000 0.000 0.000", "Ti 0.621 0.000 2.439", "Ti -1.286 2.269 -1.109", "Ti -1.286 -2.269 -1.109", "Ti -2.880 0.000 -0.020", "Ti 1.498 2.291 -1.059", "Ti 1.498 -2.291 -1.059", "Ti -0.944 2.368 1.545", "Ti -0.944 -2.368 1.545", "Ti 1.502 0.000 -2.640", "Ti -1.337 0.000 -2.731", "Ti 3.065 0.000 0.106", "Ti 2.062 2.338 1.640", "Ti 2.062 -2.338 1.640", "Ti -2.375 0.000 2.603", "Ti 0.110 2.342 -3.626", "Ti 0.110 -2.342 -3.626", "Ti 3.499 0.000 2.688", "Ti 0.114 4.645 -0.089", "Ti 0.114 -4.645 -0.089", "Ti 0.542 2.293 4.136", "Ti 0.542 -2.293 4.136", "Ti -3.862 -2.312 1.567", "Ti -3.862 2.312 1.567", "Ti -4.265 -2.313 -1.085", "Ti -4.265 2.313 -1.085", "Ti -4.276 0.000 -2.652", "Ti -2.832 -2.319 -3.585", "Ti -2.832 2.319 -3.585", "Ti -0.914 0.000 5.054"], "at_the_reference": ["Pt 0.000 0.000 0.000", "Ti 0.002 -2.277 -1.659", "Ti 0.002 2.277 -1.659", "Ti -1.440 -2.303 0.826", "Ti -1.440 2.303 0.826", "Ti 1.444 -2.304 0.825", "Ti 1.444 2.304 0.825", "Ti 1.407 0.000 2.537", "Ti -1.405 0.000 2.539", "Ti -2.922 0.000 -0.086", "Ti 2.925 0.000 -0.086", "Ti -1.518 0.000 -2.520", "Ti 1.523 0.000 -2.521", "Ti 0.002 -2.354 3.432", "Ti 0.002 2.354 3.432", "Ti -2.970 -2.358 -1.722", "Ti -2.970 2.358 -1.722", "Ti 2.973 -2.359 -1.722", "Ti 2.973 2.359 -1.722", "Ti 0.003 4.581 -0.031", "Ti 0.003 -4.581 -0.031", "Ti -4.366 0.000 2.489", "Ti 4.371 0.000 2.488", "Ti -2.927 -2.316 3.377", "Ti -2.927 2.316 3.377", "Ti 2.930 -2.316 3.377", "Ti 2.930 2.316 3.377", "Ti -1.463 -2.311 -4.230", "Ti -1.463 2.311 -4.230", "Ti 1.466 -2.312 -4.229"]}, "notes_on_the_results": {"doubts": ["r²SCAN gave the host's atoms moments of up to 0.68 μB, though it isn't a magnet, and magnetised the fault even without a guest. It tends to overstate metals' magnetism."]}, "run_times": ["r²SCAN relaxation of the perfect crystal, in the DFT code (2 atoms): 17 s on 8 vCPUs (AMD EPYC).", "r²SCAN single points of the perfect crystal, in the DFT code (18 atoms): 259 s on 8 vCPUs (AMD EPYC).", "r²SCAN relaxations and single points along a slip, in the DFT code, 2 runs (18 atoms): 1,032 to 3,156 s each on 16 vCPUs (AMD EPYC).", "a search of a guest's sites and forms on the learned potential PET-MAD (144 atoms): 38 s on 16 vCPUs (Intel Xeon).", "r²SCAN runs of the wide cell without a guest, in the DFT code, 2 runs (144 atoms): 163 to 595 s each on 16 vCPUs (AMD EPYC, Intel Xeon 6975P-C).", "r²SCAN relaxation and single point of a guest at one site, in the DFT code, 3 runs (144 atoms): 417 to 486 s each on one H100.", "r²SCAN relaxation and single point of a guest at one site, in the DFT code, 2 runs (144 atoms): 7,312 to 15,036 s each on 32 vCPUs (AMD EPYC, AMD EPYC 9755).", "PBEsol search for the perfect crystal's volume, in the DFT code (2 atoms): 5 s on 8 vCPUs (AMD EPYC).", "PBEsol single points on r²SCAN's structures, in the DFT code, 3 runs (144 atoms): 1,022 to 1,160 s each on 16 vCPUs (AMD EPYC 9755, Intel Xeon 6975P-C).", "RPBE search for the perfect crystal's volume, in the DFT code (2 atoms): 7 s on 8 vCPUs (AMD EPYC).", "RPBE single points on r²SCAN's structures, in the DFT code, 3 runs (144 atoms): 1,509 to 1,892 s each on 16 vCPUs (AMD EPYC 9755)."]}